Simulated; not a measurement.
{"reaction": "Ru(chd)(CO)2 + N2O → RuO(chd)(CO)2 + N2", "what": "Oxidation in the gas: N2O gives its O to the metal.", "abbreviations": {"chd": "1,3-cyclohexadiene, C6H8"}, "about": "One reaction of two uncharged molecules in the gas. The first is a precursor for atomic layer or chemical vapour deposition, a fragment of one or the product of its earlier exchanges, and the other a co-reactant, etchant, by-product or radical that it may meet. Such reactions run where doses overlap, and are only analogues of those on a surface. The reaction was listed by rule, so the same pair may react faster in another way, and its molecules may never have been made. Each is taken as a monomer, though some, such as BH3 and many of Al's, dimerise. Formulas show which atoms are joined, and no multiple bonds.", "method": {"program": "PySCF 2.15.1, in Gaussian basis sets with density fitting. Elements beyond Kr have scalar-relativistic core potentials, and lighter ones no relativity.", "search": "The learned potential OrbMol-v2 searched each molecule's shapes, conformers and spins. It sought the path from random guesses with the bonds half made, and by drawing the free molecules together, and followed each saddle down on both sides. Isomers of one complex are taken to interconvert freely.", "structures": "The lowest few forms of each molecule and the lowest path's saddles were relaxed in ωB97X-D3(BJ), in def2-TZVP with def2-SVP on C and H. So were that path's intermediates, and the reactants' complex and the deepest one where the potential binds them by over 34 kJ/mol, in one whole spin. That functional also gave the harmonic vibrations (by finite differences), the dipoles, the Mayer bond orders and the Hirshfeld charges, whose free atoms are spherical, spin-restricted Hartree–Fock ones.", "energies": "Single points on those structures in def2-TZVPD, with no counterpoise correction. ωB97M-V is the main method, and each molecule has the spin that is lowest in it. Open shells are unrestricted, and so is a singlet saddle, pair's complex or molecule with a partly filled d shell, where ωB97X-D3(BJ) finds that lower. Those states were tested for stability only in that functional, from which the others start. The d⁰ molecules of Cr, Ru and Os were tested too, unless a doubt says otherwise, but are taken as open shells only where all four functionals prefer that by 8 kJ/mol or more, since exact exchange favours it. Other singlet molecules are restricted and untested. r²SCAN has no exact exchange, and usually puts barriers too low. Spin–orbit coupling is left out, but for the levels of free O, OH and halogen atoms, which are from separate first-order PBE0 runs in our DFT code.", "thermal_terms": "Ideal gases at 1 bar, of rigid rotors with unscaled harmonic vibrations, each in one conformer. The entropy of modes under about 100 cm⁻¹ is damped by Grimme's formula. All the methods share these terms.", "rates": "Transition-state theory from the free reactants over each saddle, with Eckart's tunnelling. That is in series with their meeting, as hard spheres 5 Å across, and with the products' parting, by detailed balance with such a meeting (or for a single product, with its falling apart at kT/h). They're forward rates, in the limit of high pressure, with any complex in a steady state. An error of 10 kJ/mol changes one eightfold at 300 °C. The shared entropies' error can be tenfold too, and isn't in the spread."}, "known_errors": ["Against measurements on small molecules, ωB97M-V missed three of our five marks. Its reaction enthalpies are off by 7 kJ/mol on average (8%) in 27 cases with no transition metal, which passed, and by 20 (24%) in 14 with one, which missed. Its 16 rates of abstraction are off threefold on average, which passed. Its 12 other rates are off twentyfold, and their changes between like cases by 106%, which missed. The worst are its only two of transition metals: Ti(NMe2)4 with NH3 is ten million times too slow, for no known reason, and Fe(CO)4 with H2, which changes spin, 20,000 times too fast. Its 20 activation energies are off by 7 kJ/mol (42%), which missed. In that order CCSD(T), which lacks that Ti case, is off by 6%, 16%, elevenfold, eightfold and 21%. Four more cases have no calculated rate. Nearly all the rates are of silanes and germanes, and none is of Mo, W, Ru, Rh or Ir, nor of an exchange between centres, a silylation, an addition to an oxo or a transfer of O.", "In 47 random cases with a rate, most of them small, a separate search from other random starts gave one over ten times higher in 1 (2%), by 300,000 times, and over ten times lower in 2.", "DFT refines only the potential's lowest saddle for a stage, unless that fails. "], "molecules": {"Ru(chd)(CO)2": {"spin": "singlet", "charges_e": ["Ru +0.30"], "dipole_D": 2.56, "symmetry_number": 1}, "N2O": {"spin": "singlet", "reacting_bonds": ["N–O 1.18 Å, order 1.74"], "charges_e": ["N +0.22"], "dipole_D": 0.16, "symmetry_number": 1}, "RuO(chd)(CO)2": {"spin": "singlet", "other_spins_over_it_kJ_mol": {"triplet": {"ωB97M-V": 27.0, "PW6B95-D3(BJ)": 36.1, "PBE0-D3(BJ)": 41.6, "r²SCAN-D4": 51.7}}, "reacting_bonds": ["Ru–O 1.72 Å, order 1.60"], "charges_e": ["Ru +0.44"], "dipole_D": 3.96, "symmetry_number": 1}, "N2": {"spin": "singlet", "dipole_D": 0.0, "symmetry_number": 2}}, "reaction_enthalpy_at_298_K_kJ_mol": {"ωB97M-V": -112.6, "PW6B95-D3(BJ)": -99.2, "PBE0-D3(BJ)": -90.2, "r²SCAN-D4": -118.9, "range": "28.7 kJ/mol, 27% of their mean size", "signs": "agree"}, "of_which_zero_point_kJ_mol": -7.5, "reaction_entropy_at_298_K_J_mol_K": 6.7, "ωB97M-V_reaction_free_energy_at_1_bar_kJ_mol": {"100 °C": -115.0, "200 °C": -115.7, "300 °C": -116.5, "400 °C": -117.4}, "paths": [{"whole_spin": "singlet", "tries": 624, "path": "The lowest found. A lower one may exist.", "stages": [{"saddle_between": "the reactants' complex and the products' complex, by descents on the potential, whose saddle is like this one", "imaginary_mode_cm-1": "846i", "enthalpy_over_the_free_reactants_at_298_K_kJ_mol": {"ωB97M-V": 116.8, "PW6B95-D3(BJ)": 123.8, "PBE0-D3(BJ)": 128.9, "r²SCAN-D4": 95.6, "range": "33.3 kJ/mol, 29% of their mean size", "signs": "agree"}, "of_which_zero_point_kJ_mol": -7.1, "entropy_at_298_K_J_mol_K": -140.3, "parting": ["N–O 1.58 Å, order 0.62"], "forming": ["Ru–O 2.01 Å, order 0.66"], "charge_on_the_first_reactants_atoms_e": 0.08, "structure_Å": "Ru 0.00 0.00 0.00; C 0.60 0.75 1.92; H 1.22 0.16 2.61; C -0.82 0.66 1.92; H -1.34 -0.07 2.54; C -1.48 1.40 0.89; H -2.54 1.18 0.75; C -1.04 2.82 0.56; H -1.42 3.09 -0.44; H -1.52 3.52 1.27; C 0.49 2.94 0.61; H 0.80 3.65 1.41; H 0.88 3.36 -0.33; C 1.14 1.59 0.87; H 2.22 1.58 0.75; C 1.51 -1.09 -0.36; O 2.45 -1.72 -0.58; C -0.01 0.76 -1.74; O 0.03 1.33 -2.73; N -1.44 -3.76 -0.52; N -1.62 -2.73 -0.19; O -1.57 -1.17 -0.47"}], "lowest_complexes_found": [{"what": "the reactants' complex", "enthalpy_over_the_free_reactants_at_298_K_kJ_mol": {"ωB97M-V": -53.6, "PW6B95-D3(BJ)": -50.2, "PBE0-D3(BJ)": -57.6, "r²SCAN-D4": -60.9, "range": "10.7 kJ/mol, 19% of their mean size", "signs": "agree"}, "entropy_at_298_K_J_mol_K": -150.5, "parting": ["N–O 1.18 Å, order 1.85"], "forming": ["Ru–O 4.43 Å, order 0.00"], "other_bonds_between_the_two": ["Ru–N 2.14 Å, order 0.19"], "charge_on_the_first_reactants_atoms_e": -0.05}]}], "rates": {"°C": [100, 200, 300, 400], "log10_rate_constant_cm3_per_molecule_and_s": {"ωB97M-V": [-30.0, -26.5, -24.2, -22.5], "PW6B95-D3(BJ)": [-31.0, -27.3, -24.8, -23.1], "PBE0-D3(BJ)": [-31.7, -27.8, -25.3, -23.5], "r²SCAN-D4": [-27.0, -24.1, -22.2, -20.9], "range": [4.7, 3.7, 3.1, 2.6]}, "ωB97M-V_log10_chance_per_collision": [-20.5, -17.1, -14.8, -13.2], "ωB97M-V_limited_at_300_°C_by": "a saddle", "ωB97M-V_tunnelling_factor_at_the_highest_saddle": [1.6, 1.3, 1.2, 1.2]}, "doubts": ["N2O's saddles are easily missed. In 49 such reactions of carbonyls, half as many tries again raised three rates (6%) by two to six powers of ten, so a far faster path may exist.", "Some of these results are doubtful; see the notes after them."], "notes_on_the_results": {"doubts": ["In ωB97X-D3(BJ) RuO(chd)(CO)2 has a singlet form at least 114 kJ/mol lower, in which a new C–O bond has formed, so it may not last.", "DFT didn't confirm the potential's lowest saddle for a stage of the singlet path, so the one given is from its next, which was up to 39 kJ/mol higher."]}, "run_times": ["search over shapes, conformers and spins, with the learned potential OrbMol-v2, 4 runs (2 to 20 atoms): 12 to 274 s each on 4 vCPUs (AMD EPYC, Intel Xeon).", "ωB97X-D3(BJ) relaxations and vibrations, and single points in four functionals, in PySCF (19 atoms): 1,998 s on 8 vCPUs (AMD EPYC).", "ωB97X-D3(BJ) relaxations and vibrations, and single points in four functionals, in PySCF, 2 runs (2 to 3 atoms): 9 to 39 s each on 4 vCPUs (AMD EPYC).", "ωB97X-D3(BJ) relaxations and vibrations, and single points in four functionals, in PySCF (20 atoms): 4,662 s on 16 vCPUs (AMD EPYC).", "search for a reaction's path, with the learned potential OrbMol-v2, 3 runs (22 atoms): 937 to 2,984 s each on 16 vCPUs (AMD EPYC, Intel Xeon).", "ωB97X-D3(BJ) saddle search and vibrations, and single points in four functionals, in PySCF (22 atoms): 22,501 s on 16 vCPUs (AMD EPYC).", "ωB97X-D3(BJ) relaxation of a complex, its vibrations, and single points in four functionals, in PySCF (22 atoms): 3,100 s on 16 vCPUs (AMD EPYC)."]}